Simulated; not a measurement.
{"property": "local vibrational modes of a defect", "host": "hafnon, HfSiO₄", "formula": "HfSiO4", "defect": "a vacancy of Hf paired with an interstitial H", "symbol": "v_Hf–H_i", "charge": "-1", "space_group_of_the_host": "I4_1/amd", "series": ["Local modes of an interstitial H paired with another defect, in hafnon, HfSiO₄", "Local modes of v_Hf–H_i in hafnon, HfSiO₄, by charge", "Local modes of v_Hf–H_i(-1) across hosts"], "method": "Every value is calculated by DFT, and not measured, in the plane-wave PAW program VASP 6.6.1, and is in the meta-GGA r²SCAN unless it's under another method's name. The cell has 96 sites, on the lattice of r²SCAN in our DFT code, with one mean-value k-point, a cutoff of 500 eV and the PAW files H_GW, Hf_sv_GW, O_GW_new and Si. Its charge has a uniform background, and its forces no correction for that. Each run began with a rough one in PBEsol, from neutral atoms, whose mismatch in charge can set off a BRMIX warning there. The form and spin that it starts from were the lowest at this charge in HSE06, in a search of many sites, shapes and spins in our DFT code, on an earlier build, in which this charge is stable for some Fermi levels. That leaves out states whose carrier spreads into the host's bands. Such a search misses a lower form in about 4% of cases. r²SCAN relaxed that start, and moved each light atom (H#2 and O#1) by ±0.02 Å along three axes. The other force constants began as the perfect supercell's in r²SCAN, with guessed springs for new bonds. Those that a local mode needs were then calculated, by further moves along it, until at least 95% of it lay along calculated moves. That analysis is by our own code. To compare methods, the screened hybrid HSE06 and the GGAs PBEsol and RPBE were each set to relax the defect in that cell, and to move it there along the highest of those modes, up to three (only the highest of a degenerate set), allowing for a small change in their shape. All keep that one lattice. Each method's own would change its values. A stretch's anharmonic levels solve Schrödinger's equation on r²SCAN's curve along that mode alone. That leaves out its coupling to bends, rotation and the neighbours' own motion, which matters most for H between two atoms or in a strong hydrogen bond. There is no dispersion term, spin–orbit coupling, temperature or zero-point expansion of the lattice.", "lab_check": "For modes of H, r²SCAN passed a check against 43 measured lines, mostly stretches, in Si, Ge, III–V and II–VI compounds and oxides. Taking the anharmonic fundamental where one is given, it was 3.3% off on average and 12% at worst, and its changes between defects in one host were 15% off, with the right sign in all 61 that were over 3%. Ten of those stretches have only a harmonic value, which was 5% too high on average. With the same anharmonic shifts, HSE06 was about 4% off (mostly too high), PBEsol 6% (mostly too low) and RPBE 3%. For modes of heavier atoms, r²SCAN passed a check against 45 measured lines in semiconductors, with none in an oxide. It found no mode for one. Its harmonic values of the rest were 2.0% off on average and 9% at worst, and its changes between defects in one host were 8% off, with the right sign in 269 of the 270 that were over 3%. HSE06 was about 2% off, and PBEsol and RPBE 3 to 4% too low. Over both H and heavier atoms, 45 isotope shifts were 4.6% off. Most of the measured lines were read in abstracts, reviews and tables, and no mode in a gap of the host's bands was among them.", "known_error": "In 95 defects in oxides, nitrides and other crystals with wide gaps, a cell of about twice this size changed local modes by 0.5% on average and 2.6% at most, but for one that relaxed otherwise. A 2×2×2 k-mesh changed those of about 120 defects by 0.2% on average and 3% at most. Harder PAW files at 950 eV changed 115 defects' modes by 0.5% on average and 7% at most. Moving every atom changed three defects' by at most 0.2%. A mode near a band's edge can count as local in one cell and not in another, and one can be missed if it's weakly localised, above all in a gap, or if it lies mostly on a displaced neighbour. Under 1,000 cm⁻¹ HSE06's values, which come from its forces, are now and then rough. ", "definitions": "A local mode here lies outside the perfect crystal's phonon bands (over 1% above their top, or in a gap and 2.5% clear of them), and has at least 30% of its kinetic energy on the light atoms and their neighbours. The defect's other atoms may have modes of their own, which are given apart, and only where they were calculated and lie over 2% above the bands. The point group is that of the atoms within about 3 Å of the defect, to 0.05 Å. Modes that it makes degenerate are given as one, at their mean, since the cell's shape and its k-points can split them, and can lower the point group too. Wavenumbers are harmonic unless they're called anharmonic, and are for each element's commonest isotope. Whether a mode shows in infrared absorption or Raman scattering isn't calculated. A light atom's force constants and own wavenumbers are with every other atom held, along its three principal axes, and aren't lines of a spectrum. Its quartiles are those of the wavenumbers among which its kinetic energy along that axis is shared once all atoms move. Inside the host's bands these are rough, since they rest mostly on the perfect crystal's force constants, and are no sharp lines. A small v is a vacancy.", "notes": ["The partly guessed force constants suggest a further mode above the host's bands, on the defect's other atoms. It wasn't calculated, and may be false."], "structure_in_r²SCAN": {"shape": "One H lies between the sites, with 1 O at 0.98 Å. An 8-fold site of Hf is empty, 1.37 Å from the H. Of the host's other atoms, these have drawn together: O–O from 2.83 to 1.49 Å.", "point_group": "C1", "atoms_Å": {"O#1": "0.000 0.000 0.000", "H#2": "-1.024 -2.265 -2.415", "O#3": "-0.636 -3.158 -2.321", "O#4": "0.945 -0.669 -0.933", "Si#5": "-0.511 -1.213 1.098", "Hf#6": "-0.577 2.223 -0.520", "O#7": "-1.867 -1.148 -3.985", "Si#8": "2.495 -0.957 -0.296"}, "largest_force_left_eV/Å": 0.008}, "electrons_in_r²SCAN": {"net_spin_μB": 0, "least_gap_within_one_spin_at_the_k_point_eV": 3.72, "energies_of_other_net_spins_above_it_unrelaxed_eV": {"2 μB": 3.31}}, "top_of_the_host's_phonon_bands_in_r²SCAN": "1117 cm⁻¹, from the force constants of a perfect cell of 180 sites. Those lack the long-range field of the longest longitudinal optical waves, which may lie higher, or in a gap. Without that field a gap among the optical bands can also close, and a mode in it then isn't listed.", "local_modes": [{"r²SCAN_wavenumber_cm⁻¹": 3521, "degeneracy": 1, "lies": "215% above the host's phonon bands", "motion": "It mainly stretches O#3–H#2.", "shares_of_its_kinetic_energy": {"H#2": 0.94, "O#3": 0.06}, "moves_for_a_longest_of_1": {"H#2": "-0.38 0.92 -0.08", "O#3": "0.02 -0.06 0.00"}, "changes_of_bonds_with_those_moves": {"H#2–O#3": 1.06}, "direction_of_H#2's_move": "85° from the c axis", "isotopes_in_r²SCAN": [{"change": "D in place of H at H#2", "wavenumber_cm⁻¹": 2568, "shift_cm⁻¹": -954.0, "ratio_of_H's_to_D's": 1.372}, {"change": "¹⁸O in place of ¹⁶O at O#3", "wavenumber_cm⁻¹": 3510, "shift_cm⁻¹": -11.8}], "anharmonic_in_r²SCAN": {"fundamental_cm⁻¹": 3318, "change_from_the_harmonic_%": -5.8, "first_overtone_cm⁻¹": 6418, "fundamental_with_D_cm⁻¹": 2460, "ratio_of_H's_to_D's": 1.348, "change_in_O#3–H#2_in_Å_and_energy_in_eV": ["-0.256 2.887", "-0.128 0.491", "0.000 0.000", "0.128 0.261", "0.256 0.782", "0.384 1.328", "0.511 1.797"], "notes": ["Of the terms that are left out, the neighbours' giving way to its mean pull would by itself lower it by roughly 1%."]}, "by_method_cm⁻¹": {"r²SCAN": 3521, "HSE06": 3595, "PBEsol": 3308, "RPBE": 3433}, "methods'_range_as_%_of_their_mean": 8.3}, {"r²SCAN_wavenumber_cm⁻¹": 769, "degeneracy": 1, "lies": "in the gap between the host's phonon bands, from 681 to 877 cm⁻¹", "motion": "It mainly stretches Si#5–O#1.", "shares_of_its_kinetic_energy": {"O#1": 0.6, "Si#5": 0.26, "O#4": 0.06}, "moves_for_a_longest_of_1": {"O#1": "0.11 0.83 -0.55", "H#2": "-0.05 -0.02 -0.13", "O#4": "0.28 -0.14 0.09", "Si#5": "-0.01 -0.42 0.27", "Si#8": "-0.11 0.01 -0.05"}, "changes_of_bonds_with_those_moves": {"O#1–O#4": 0.14, "O#1–Si#5": 1.44, "O#1–Hf#6": -0.88}, "direction_of_O#1's_move": "56° from the c axis", "isotopes_in_r²SCAN": [{"change": "¹⁸O in place of ¹⁶O at O#1", "wavenumber_cm⁻¹": 743, "shift_cm⁻¹": -26.1}, {"change": "³⁰Si in place of ²⁸Si at Si#5", "wavenumber_cm⁻¹": 762, "shift_cm⁻¹": -6.6}], "by_method_cm⁻¹": {"r²SCAN": 769, "HSE06": 777, "PBEsol": 748, "RPBE": 759}, "methods'_range_as_%_of_their_mean": 3.7}, {"r²SCAN_wavenumber_cm⁻¹": 714, "degeneracy": 1, "lies": "in the gap between the host's phonon bands, from 681 to 877 cm⁻¹, but so near them that the longest longitudinal optical waves, which the cell lacks, may reach it", "shares_of_its_kinetic_energy": {"O#4": 0.38, "Si#8": 0.28, "O#1": 0.18}, "moves_for_a_longest_of_1": {"O#1": "-0.35 0.45 0.39", "H#2": "-0.40 -0.15 0.18", "O#4": "-0.37 -0.20 -0.91", "Si#5": "-0.02 -0.14 0.07", "Si#8": "0.54 -0.03 0.37"}, "changes_of_bonds_with_those_moves": {"O#1–O#4": 1.1, "O#1–Si#5": 0.11, "O#1–Hf#6": -0.42}, "isotopes_in_r²SCAN": [{"change": "¹⁸O in place of ¹⁶O at O#1", "wavenumber_cm⁻¹": 706, "shift_cm⁻¹": -7.6}], "by_method_cm⁻¹": {"r²SCAN": 714, "HSE06": 730, "PBEsol": 703, "RPBE": 699}, "methods'_range_as_%_of_their_mean": 4.4}], "light_atoms_in_r²SCAN": [{"atom": "H#2", "neighbours_Å": {"O#3": 0.978}, "nearest_N_O_or_F_that_it_faces": "O#7, at 2.10 Å from it and 2.88 Å from O#3, with an angle of 136° at the H", "principal_axes": [{"axis": "-0.38 0.92 -0.08", "force_constant_eV/Å²": 43.3, "own_wavenumber_cm⁻¹": 3416, "quartiles_cm⁻¹": [3520, 3520, 3520]}, {"axis": "0.17 0.15 0.97", "force_constant_eV/Å²": 2.82, "own_wavenumber_cm⁻¹": 873, "quartiles_cm⁻¹": [890, 920, 940]}, {"axis": "0.91 0.36 -0.21", "force_constant_eV/Å²": 1.23, "own_wavenumber_cm⁻¹": 575, "quartiles_cm⁻¹": [530, 580, 640]}], "harmonic_zero_point_energy_saved_by_D_meV": 86}, {"atom": "O#1", "neighbours_Å": {"O#4": 1.487, "Si#5": 1.714, "Hf#6": 2.355}, "principal_axes": [{"axis": "-0.39 -0.49 0.78", "force_constant_eV/Å²": 28.3, "own_wavenumber_cm⁻¹": 693, "quartiles_cm⁻¹": [440, 770, 770]}, {"axis": "-0.50 0.82 0.27", "force_constant_eV/Å²": 21.9, "own_wavenumber_cm⁻¹": 610, "quartiles_cm⁻¹": [310, 580, 770]}, {"axis": "0.77 0.28 0.57", "force_constant_eV/Å²": 6.14, "own_wavenumber_cm⁻¹": 323, "quartiles_cm⁻¹": [240, 280, 360]}]}], "bonds_by_method_Å": {"H#2–O#3": {"r²SCAN": 0.978, "HSE06": 0.974, "PBEsol": 0.996, "RPBE": 0.984}, "H#2···O#7": {"r²SCAN": 2.103, "HSE06": 2.1, "PBEsol": 2.051, "RPBE": 2.061}, "O#1–O#4": {"r²SCAN": 1.487, "HSE06": 1.448, "PBEsol": 1.476, "RPBE": 1.5}}, "host_crystal": {"primitive_cell_Å": ["3.2906 3.2906 2.9854", "-3.2906 -3.2906 2.9854", "3.2906 -3.2906 -2.9854"], "supercell_matrices": {"96 sites": [[-2, 0, 0], [0, 0, -2], [-2, -2, -2]]}}, "run_times": ["r²SCAN relaxation, force constants and local modes, in VASP, in the small cell (96 atoms): 8,823 s on 16 vCPUs (AMD EPYC).", "HSE06 relaxation and displacements, in VASP, in the small cell (96 atoms): 4,775 s on 32 vCPUs (Intel Xeon).", "PBEsol relaxation and displacements, in VASP, in the small cell (96 atoms): 946 s on 16 vCPUs (AMD EPYC).", "RPBE relaxation and displacements, in VASP, in the small cell (96 atoms): 1,214 s on 16 vCPUs (AMD EPYC).", "r²SCAN single point at another spin, in VASP, in the small cell (96 atoms): 185 s on 16 vCPUs (AMD EPYC)."]}